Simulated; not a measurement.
{"formula": "Fr4AuI3", "space_group": "Cmmm", "property": "Bader charges", "method": {"name": "r²SCAN+rVV10, with Bader's analysis of the density", "program": "our DFT code", "known_error": "In our tests on over 100 crystals, our DFT code's and VASP's mean charges of an element differed by 0.01 e in the median, and by about 0.3 e at most, in perchlorates, where our DFT code's match a calculation with all the electrons."}, "notes": ["A Bader charge is not an oxidation state: in a salt it's usually smaller, and in an alloy it also counts how the atoms share the space.", "Our own script averages the atoms' charges, and gives any maximum of the density on a bond between two like atoms of a non-metal or metalloid to those atoms.", "The values leave out spin–orbit coupling.", "The remaining notes are on the crystal's structure and ground state.", "Nearly all the compounds of Fr from which the hull is built are copies of like elements' compounds, so a missing competing phase is likelier than usual.", "In our tests on compounds of Rh, Ir, Pd, Pt or Au with oxygen or a halogen, the gap in r²SCAN+rVV10 was typically 30 to 50% narrower than HSE06's, which may itself be too wide."], "values": {"mean_charges_e": {"Fr": 0.81, "Au": -0.8, "I": -0.81}, "mean_basin_volumes_Å3": {"Fr": 47.3, "Au": 53.8, "I": 62.9}}, "structure": {"cell": {"a": 10.886, "b": 15.369, "c": 5.429}, "sites": [["Fr", "4g", 0.2632, 0, 0], ["Fr", "4j", 0, 0.2576, 0.5], ["Au", "2c", 0.5, 0, 0.5], ["I", "2d", 0, 0, 0.5], ["I", "4e", 0.25, 0.25, 0]], "relaxed_in": "r²SCAN+rVV10", "starting_structure": "a guess, made by putting other elements into another crystal's structure, with its cell estimated from like compounds, by learned potentials and a fit to DFT's volumes"}, "ground_state": {"method": "r²SCAN+rVV10", "program": "our DFT code", "energy_above_hull_meV_per_atom": 79, "magnetic_order": "none"}, "notes_on_the_results": {"notes": ["The basins leave out 5% of the cell, where the density is under 0.001 electrons per bohr³."]}, "run_times": {"this_property": ["Our DFT code, r²SCAN+rVV10 single point with Bader charges (8 atoms, 96 k-points): 24 s on 4 vCPUs (AMD EPYC)."]}}